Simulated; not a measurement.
{"material": "F-43m ZnSe(110) on I-42m Cu₂CdSnTe₄(101)", "family": "junctions of semiconductors and insulators", "design": {"substrate": "Cu2CdSnTe4", "film": "ZnSe", "fit": 1}, "method": "One abrupt interface between two stoichiometric slabs in vacuum, at 0 K, with the film strained to the substrate. Indices are on the axes of each space group's standard setting. Each crystal was relaxed beforehand in r²SCAN+rVV10 in VASP. The learned potential PET-MAD ranked its faces and endings, and with D3 chose the arrangement, and but for magnetic metals and some other magnets set the film's thinning and inner displacements and each slab's far face, which DFT holds as they are. r²SCAN+rVV10 in our DFT code (PAW, 480 eV, dipole correction) relaxed up to 6 Å on each side of the interface, and the same atoms of each slab alone, for up to three pairs of endings. The values are those of the pair with the highest work of separation less the cost of its two cuts, which is the potential's less what the bare slabs gain in DFT. Band edges are those of the unstrained bulk crystals in HSE06, plus any spin–orbit shift from r²SCAN in VASP, lined up by the atoms' potentials in each slab's middle, and followed to the interface along any field there.", "check_against_measurements": {"summary": "The valence offsets were compared with published measurements on 103 pairs, whatever face was measured, and the conduction offsets on 40, many of them derived from measured gaps. They were 0.91 and 0.93 eV off (root mean square). Half of the valence offsets were within 0.38 eV, but 19 missed by over 1 eV, and the worst by 3.9 eV. Sorted afterwards, those with a face that is said to be made neutral by a partly filled plane, or with a warning of a field, did no better than predicting no change, and those with a gap of over 6 eV were about 1.2 eV off. The work and the dipole are unchecked. About a fifth of the library was added after this comparison: most of its magnets, ordered alloys and semimetals, every crystal of over 24 atoms, and those with Pr, Nd or a noble gas.", "properties": {"valence offset": {"bar": "missed, with a mean error in a change of 0.92 eV, against a bar of 0.35 and 1.76 for predicting no change", "least_change_taken_as_resolved": "0.95 eV"}, "conduction offset": {"bar": "missed, with a mean error in a change of 0.70 eV, against a bar of 0.35 and 1.42 for predicting no change", "least_change_taken_as_resolved": "0.95 eV"}}}, "known_limit": "Our DFT code often warns that a k-mesh, which is shifted off Γ, lacks the crystal's symmetry. For 107 bulk crystals with that warning, the HSE06 gaps were within 0.1 eV of VASP's. Its effect on the slabs is untested.", "warnings": ["Spin–orbit coupling may close or invert Cu₂CdSnTe₄'s gap, which these edges don't allow for, so they may be out by a few tenths of an eV.", "Nothing tests how far the two crystals would react in time, or whether this interface could be grown. Other faces, endings or oxygen contents can give very different values."], "caution": "Some of these results are doubtful; see the notes after them.", "substrate": {"formula": "Cu2CdSnTe4", "space_group": "I-42m", "lattice_lengths_A": [6.214, 6.214, 12.35], "face": "(101)", "cells_in_the_ending": 1, "outer_planes_before_relaxing": "Te, Sn at 0.6 Å, Te at 1.2 Å, Cu at 2.0 Å", "on_the_relaxed_bare_face": "each element's outermost atom lies at a depth of 0.0 Å for Te, 1.0 Å for Sn, 1.8 Å for Cu and 3.2 Å for Cd", "hse06_gap_eV": 0.51, "r2scan_rvv10_gap_without_spin_orbit_coupling_eV": 0.17, "spin_orbit_coupling_included": true, "bare_ionisation_energy_eV": 5.13, "bare_electron_affinity_eV": 4.61}, "film": {"formula": "ZnSe", "space_group": "F-43m", "lattice_lengths_A": [5.645, 5.645, 5.645], "face": "(110)", "cells_in_the_ending": 1, "outer_planes_before_relaxing": "ZnSe, ZnSe at 2.0 Å", "on_the_relaxed_bare_face": "each element's outermost atom lies at a depth of 0.0 Å for Se and 0.7 Å for Zn", "note": "The lattice lengths are the unstrained crystal's, and the bare levels the strained film's.", "hse06_gap_eV": 2.34, "r2scan_rvv10_gap_without_spin_orbit_coupling_eV": 1.87, "spin_orbit_coupling_included": true, "bare_ionisation_energy_eV": 6.15, "bare_electron_affinity_eV": 3.81}, "fit": "6 cells of ZnSe(110) on 3 of Cu₂CdSnTe₄(101), with [1-10] along [1-3-1], in 128.9 Å² and 216 atoms; the film is strained by +0.0% and −4.7% in the plane and +1.7% along its normal", "values": {"valence_offset_eV": -0.74, "conduction_offset_eV": 1.09, "work_of_separation_J_per_m2": 0.42, "shortest_distance_across_A": 2.63, "interface_dipole_eV": 0.28, "alignment": "straddling (type I), with the lower conduction edge in Cu₂CdSnTe₄ and the higher valence edge in Cu₂CdSnTe₄"}, "standard_errors": {}, "definitions": {"valence_offset_eV": "The film's valence edge less the substrate's.", "conduction_offset_eV": "The film's conduction edge less the substrate's.", "work_of_separation_J_per_m2": "The energy to part the interface into two relaxed slabs, with the film still strained.", "shortest_distance_across_A": "The shortest distance between an atom of the substrate and one of the film.", "interface_dipole_eV": "How far joining raises the film's levels against the substrate's, from where a common vacuum level puts them."}, "search": ["the learned potential PET-MAD, with D3's dispersion, relaxed 64 placings of 2 pairs of endings, and has a work of separation of 0.45 J/m² for this one", "Cu₂CdSnTe₄ ends, before relaxing and in one cell of its face, in Te, Sn at 0.6 Å, Te at 1.2 Å, Cu at 2.0 Å", "ZnSe ends, before relaxing and in one cell of its face, in ZnSe, ZnSe at 2.0 Å"], "other_endings": ["in the same DFT with Cu₂CdSnTe₄ ending in Cu, Te at 0.8 Å, Cd at 1.4 Å, Te at 2.0 Å, which ranks 0.14 J/m² behind: valence offset −0.97 eV, conduction offset +0.86 eV, dipole +0.00 eV and work of separation 0.31 J/m², with a bare ionisation energy of 5.19 eV for Cu₂CdSnTe₄ and Se–Cu nearest across (its joined cell's furthest atom, of Cu, moved 1.08 Å; less sure, for a rearranged bare slab)"], "bonding": "shortest distance across 2.63 Å (Zn–Te, the film's atom first); contacts within 1.17 times their covalent radii and 0.7 Å of both atoms' shortest: Zn–Te 3.1 per nm² at 2.63–2.88 Å, Se–Sn 1.6 per nm² at 2.69–2.91 Å, Zn–Sn 0.8 per nm² at 2.84 Å", "structure": {"cell_A": [[9.32, 6.913, 0.0], [-9.32, 6.913, 0.0], [0.0, 0.0, 56.0]], "symbols": "Cu Te Cd Te Cu Te Sn Te Cu Te Cd Te Cu Te Sn Te Cu Te Cd Te Cu Te Sn Te Cu Te Cd Te Cu Te Sn Te Cu Te Cd Te Cu Te Sn Te Cu Te Cd Te Cu Te Sn Te Cu Te Cd Te Cu Te Sn Te Cu Te Cd Te Cu Te Sn Te Cu Te Cd Te Cu Te Sn Te Cu Te Cd Te Cu Te Sn Te Cu Te Cd Te Cu Te Sn Te Cu Te Cd Te Cu Te Sn Te Zn Se Zn Se Zn Se Zn Se Zn Se Zn Se Zn Se Zn Se Zn Se Zn Se Zn Se Zn Se Zn Se Zn Se Zn Se Zn Se Zn Se Zn Se Zn Se Zn Se Zn Se Zn Se Zn Se Zn Se Zn Se Zn Se Zn Se Zn Se Zn Se Zn Se Zn Se Zn Se Zn Se Zn Se Zn Se Zn Se Zn Se Zn Se Zn Se Zn Se Zn Se Zn Se Zn Se Zn Se Zn Se Zn Se Zn Se Zn Se Zn Se Zn Se Zn Se Zn Se Zn Se Zn Se Zn Se Zn Se Zn Se Zn Se Zn Se Zn Se", "substrate_atoms": 96, "positions_from_the_learned_potential_A": [[0.28, 12.81, 8.08], [-1.06, 7.3, 7.21], [3.71, 9.01, 8.77], [-4.8, 4.84, 9.08], [-6.44, 6.87, 9.61], [1.51, 8.65, 10.51], [0.03, 10.96, 11.13], [-7.79, 6.31, 11.73], [3.11, 8.21, 12.52], [-1.54, 10.09, 13.29], [-6.21, 5.45, 13.9], [1.57, 7.72, 14.51], [0.0, 9.6, 15.29], [1.54, 11.5, 16.09], [0.0, 13.76, 16.68], [-1.57, 9.1, 17.27], [3.11, 11.0, 18.07], [-4.65, 5.97, 18.84], [-0.0, 8.24, 19.45], [1.57, 10.51, 20.07], [0.0, 12.39, 20.84], [-1.57, 7.38, 21.64], [3.11, 9.64, 22.23], [-4.67, 4.98, 22.82], [-6.28, 6.8, 23.69], [1.51, 8.86, 24.39], [0.01, 11.28, 25.12], [-7.58, 6.45, 25.9], [3.53, 8.03, 25.63], [-1.97, 10.22, 26.9], [-6.21, 4.91, 28.03], [-0.06, 8.73, 28.44], [3.39, 5.9, 8.08], [-7.27, 7.3, 7.21], [-2.5, 9.01, 8.77], [-1.69, 11.76, 9.08], [5.99, 6.87, 9.61], [-4.7, 8.65, 10.51], [3.13, 4.05, 11.13], [4.64, 6.31, 11.73], [-3.11, 8.21, 12.52], [1.57, 3.18, 13.29], [6.21, 5.45, 13.9], [-4.65, 7.72, 14.51], [3.11, 2.69, 15.29], [4.65, 4.58, 16.09], [3.11, 6.84, 16.68], [1.54, 2.19, 17.27], [-3.11, 11.0, 18.07], [7.78, 5.97, 18.84], [-6.21, 8.24, 19.45], [4.67, 3.6, 20.07], [3.11, 5.48, 20.84], [-7.78, 7.38, 21.64], [-3.11, 9.64, 22.23], [-1.57, 11.9, 22.82], [6.27, 6.94, 23.64], [-4.91, 8.87, 24.29], [2.91, 4.28, 25.25], [5.02, 6.03, 25.69], [-3.34, 8.13, 26.12], [1.3, 3.97, 27.59], [6.2, 5.65, 28.54], [-3.91, 6.67, 28.18], [-2.83, 5.9, 8.08], [5.16, 7.3, 7.21], [0.6, 2.09, 8.77], [1.41, 4.84, 9.08], [-0.22, 6.87, 9.61], [-1.6, 1.74, 10.51], [-3.08, 4.05, 11.13], [-1.57, 6.31, 11.73], [-0.0, 1.29, 12.52], [4.67, 10.09, 13.29], [0.0, 5.45, 13.9], [7.78, 7.72, 14.51], [-3.11, 2.69, 15.29], [-1.57, 4.58, 16.09], [-3.11, 6.84, 16.68], [4.65, 9.1, 17.27], [-0.0, 4.09, 18.07], [1.57, 5.97, 18.84], [6.21, 8.24, 19.45], [-1.54, 3.6, 20.07], [-3.11, 5.48, 20.84], [4.65, 7.38, 21.64], [-0.0, 2.72, 22.23], [1.54, 4.98, 22.82], [0.09, 6.93, 23.53], [-1.31, 1.81, 24.47], [-3.08, 3.97, 24.92], [-1.67, 6.39, 25.24], [0.41, 1.64, 26.69], [4.73, 9.76, 26.94], [-0.97, 5.95, 27.96], [-1.65, 1.23, 28.08], [7.49, 6.53, 48.12], [-0.97, 1.7, 48.79], [-1.61, 9.61, 46.67], [-0.9, 11.94, 46.54], [7.71, 6.19, 44.52], [5.3, 6.2, 44.57], [-1.61, 9.63, 42.52], [-0.9, 11.94, 42.52], [7.71, 6.17, 40.49], [5.31, 6.18, 40.49], [-1.61, 9.63, 38.46], [-0.9, 11.94, 38.46], [7.71, 6.17, 36.43], [5.31, 6.18, 36.43], [-1.62, 9.62, 34.42], [-0.92, 11.93, 34.41], [7.77, 6.15, 32.34], [5.34, 6.19, 32.41], [-1.58, 9.63, 30.52], [-0.86, 11.94, 30.31], [-4.93, 4.23, 48.12], [-4.07, 6.31, 48.79], [4.61, 7.3, 46.67], [5.31, 9.64, 46.54], [-4.72, 3.88, 44.52], [2.2, 10.81, 44.57], [4.6, 7.32, 42.52], [5.31, 9.64, 42.52], [-4.72, 3.87, 40.49], [2.21, 10.79, 40.49], [4.6, 7.32, 38.46], [5.31, 9.64, 38.46], [-4.72, 3.87, 36.43], [2.21, 10.79, 36.43], [4.61, 7.34, 34.43], [5.31, 9.65, 34.44], [-4.79, 3.91, 32.46], [2.13, 10.77, 32.33], [4.41, 7.61, 30.74], [5.12, 9.82, 30.39], [1.28, 1.92, 48.12], [2.14, 4.01, 48.79], [1.5, 11.91, 46.67], [-7.11, 7.33, 46.54], [1.49, 1.58, 44.52], [-0.91, 1.6, 44.57], [1.5, 11.93, 42.52], [-7.11, 7.34, 42.52], [1.5, 1.56, 40.49], [-0.9, 1.58, 40.49], [1.5, 11.93, 38.46], [-7.11, 7.34, 38.46], [1.5, 1.56, 36.43], [-0.9, 1.58, 36.43], [1.48, 11.91, 34.38], [-7.14, 7.32, 34.4], [1.5, 1.52, 32.33], [-0.92, 1.57, 32.38], [1.57, 12.2, 30.4], [-7.21, 7.59, 30.17], [-1.83, 6.53, 48.12], [-0.97, 8.61, 48.79], [-1.61, 2.69, 46.67], [-0.9, 5.03, 46.54], [-1.61, 6.19, 44.52], [-4.02, 6.2, 44.57], [-1.61, 2.71, 42.52], [-0.9, 5.03, 42.52], [-1.61, 6.17, 40.49], [-4.01, 6.18, 40.49], [-1.61, 2.71, 38.46], [-0.9, 5.03, 38.46], [-1.61, 6.17, 36.43], [-4.01, 6.18, 36.43], [-1.62, 2.7, 34.4], [-0.89, 5.01, 34.41], [-1.69, 6.13, 32.39], [-4.07, 6.24, 32.38], [-1.84, 2.53, 30.33], [-0.92, 4.86, 30.42], [4.39, 4.23, 48.12], [5.25, 6.31, 48.79], [-4.71, 7.3, 46.67], [-4.01, 9.64, 46.54], [4.6, 3.88, 44.52], [2.2, 3.9, 44.57], [-4.72, 7.32, 42.52], [-4.01, 9.64, 42.52], [4.6, 3.87, 40.49], [2.21, 3.88, 40.49], [-4.72, 7.32, 38.46], [-4.01, 9.64, 38.46], [4.6, 3.87, 36.43], [2.21, 3.88, 36.43], [-4.74, 7.34, 34.42], [-4.01, 9.65, 34.41], [4.66, 3.84, 32.34], [2.25, 3.84, 32.36], [-4.83, 7.6, 30.48], [-3.96, 9.83, 30.26], [1.28, 8.83, 48.12], [2.14, 10.92, 48.79], [1.5, 5.0, 46.67], [2.21, 7.33, 46.54], [1.49, 8.49, 44.52], [-0.91, 8.51, 44.57], [1.5, 5.02, 42.52], [2.21, 7.34, 42.52], [1.5, 8.48, 40.49], [-0.9, 8.49, 40.49], [1.5, 5.02, 38.46], [2.21, 7.34, 38.46], [1.5, 8.48, 36.43], [-0.9, 8.49, 36.43], [1.52, 5.02, 34.37], [2.21, 7.34, 34.38], [1.52, 8.37, 32.26], [-0.87, 8.4, 32.45], [1.53, 4.88, 30.28], [2.14, 7.23, 30.18]], "relaxed_positions_A": [[0.28, 12.81, 8.08], [-1.06, 7.3, 7.21], [3.71, 9.01, 8.77], [-4.8, 4.84, 9.08], [-6.44, 6.87, 9.61], [1.51, 8.65, 10.51], [0.03, 10.96, 11.13], [-7.79, 6.31, 11.73], [3.11, 8.21, 12.52], [-1.54, 10.09, 13.29], [-6.21, 5.45, 13.9], [1.57, 7.72, 14.51], [0.0, 9.6, 15.29], [1.54, 11.5, 16.09], [0.0, 13.76, 16.68], [-1.57, 9.1, 17.27], [3.11, 11.0, 18.07], [-4.65, 5.97, 18.84], [0.0, 8.24, 19.45], [1.57, 10.51, 20.07], [0.0, 12.39, 20.84], [-1.57, 7.38, 21.64], [3.11, 9.64, 22.23], [-4.67, 4.98, 22.82], [-6.3, 6.79, 23.69], [1.52, 8.86, 24.42], [0.0, 11.3, 25.13], [-7.57, 6.43, 25.94], [3.53, 7.96, 25.6], [-1.96, 10.18, 26.89], [-6.19, 4.86, 28.08], [-0.08, 8.7, 28.44], [3.39, 5.9, 8.08], [-7.27, 7.3, 7.21], [-2.5, 9.01, 8.77], [-1.69, 11.76, 9.08], [5.99, 6.87, 9.61], [-4.7, 8.65, 10.51], [3.13, 4.05, 11.13], [4.64, 6.31, 11.73], [-3.11, 8.21, 12.52], [1.57, 3.18, 13.29], [6.21, 5.45, 13.9], [-4.65, 7.72, 14.51], [3.11, 2.69, 15.29], [4.65, 4.58, 16.09], [3.11, 6.84, 16.68], [1.54, 2.19, 17.27], [-3.11, 11.0, 18.07], [7.78, 5.97, 18.84], [-6.21, 8.24, 19.45], [4.67, 3.6, 20.07], [3.11, 5.48, 20.84], [-7.78, 7.38, 21.64], [-3.11, 9.64, 22.23], [-1.57, 11.9, 22.82], [6.26, 6.92, 23.62], [-4.93, 8.87, 24.29], [2.88, 4.28, 25.26], [5.04, 6.0, 25.68], [-3.34, 8.11, 26.07], [1.29, 3.95, 27.6], [6.16, 5.57, 28.59], [-3.93, 6.67, 28.16], [-2.83, 5.9, 8.08], [5.16, 7.3, 7.21], [0.6, 2.09, 8.77], [1.41, 4.84, 9.08], [-0.22, 6.87, 9.61], [-1.6, 1.74, 10.51], [-3.08, 4.05, 11.13], [-1.57, 6.31, 11.73], [0.0, 1.29, 12.52], [4.67, 10.09, 13.29], [0.0, 5.45, 13.9], [7.78, 7.72, 14.51], [-3.11, 2.69, 15.29], [-1.57, 4.58, 16.09], [-3.11, 6.84, 16.68], [4.65, 9.1, 17.27], [0.0, 4.09, 18.07], [1.57, 5.97, 18.84], [6.21, 8.24, 19.45], [-1.54, 3.6, 20.07], [-3.11, 5.48, 20.84], [4.65, 7.38, 21.64], [0.0, 2.72, 22.23], [1.54, 4.98, 22.82], [0.1, 6.94, 23.53], [-1.32, 1.78, 24.45], [-3.08, 3.96, 24.91], [-1.65, 6.38, 25.24], [0.36, 1.66, 26.62], [4.77, 9.65, 26.95], [-1.0, 5.94, 27.95], [-1.71, 1.24, 28.06], [7.48, 6.53, 48.12], [-0.98, 1.7, 48.79], [-1.62, 9.61, 46.67], [-0.92, 11.94, 46.54], [7.69, 6.19, 44.52], [5.29, 6.21, 44.57], [-1.63, 9.63, 42.52], [-0.92, 11.95, 42.52], [7.69, 6.17, 40.49], [5.3, 6.19, 40.49], [-1.63, 9.63, 38.46], [-0.92, 11.95, 38.46], [7.69, 6.17, 36.43], [5.3, 6.19, 36.43], [-1.62, 9.63, 34.42], [-0.93, 11.94, 34.4], [7.77, 6.16, 32.34], [5.34, 6.2, 32.41], [-1.59, 9.65, 30.53], [-0.85, 11.97, 30.29], [-4.95, 4.23, 48.12], [-4.09, 6.31, 48.79], [4.59, 7.3, 46.67], [5.3, 9.64, 46.54], [-4.74, 3.88, 44.52], [2.18, 10.81, 44.57], [4.58, 7.33, 42.52], [5.3, 9.64, 42.52], [-4.74, 3.87, 40.49], [2.19, 10.79, 40.49], [4.58, 7.33, 38.46], [5.3, 9.64, 38.46], [-4.74, 3.87, 36.43], [2.19, 10.79, 36.43], [4.6, 7.35, 34.43], [5.29, 9.66, 34.42], [-4.8, 3.94, 32.46], [2.11, 10.78, 32.33], [4.4, 7.64, 30.76], [5.11, 9.85, 30.37], [1.26, 1.92, 48.12], [2.12, 4.01, 48.79], [1.48, 11.91, 46.67], [-7.13, 7.33, 46.54], [1.47, 1.58, 44.52], [-0.93, 1.6, 44.57], [1.48, 11.93, 42.52], [-7.13, 7.34, 42.52], [1.48, 1.56, 40.49], [-0.92, 1.58, 40.49], [1.48, 11.93, 38.46], [-7.13, 7.34, 38.46], [1.48, 1.56, 36.43], [-0.92, 1.58, 36.43], [1.47, 11.91, 34.39], [-7.16, 7.33, 34.39], [1.5, 1.52, 32.32], [-0.93, 1.58, 32.36], [1.59, 12.21, 30.42], [-7.23, 7.61, 30.15], [-1.85, 6.53, 48.12], [-0.98, 8.62, 48.79], [-1.62, 2.7, 46.67], [-0.92, 5.03, 46.54], [-1.63, 6.19, 44.52], [-4.03, 6.21, 44.57], [-1.63, 2.72, 42.52], [-0.92, 5.03, 42.52], [-1.63, 6.17, 40.49], [-4.02, 6.19, 40.49], [-1.63, 2.72, 38.46], [-0.92, 5.03, 38.46], [-1.63, 6.17, 36.43], [-4.02, 6.19, 36.43], [-1.62, 2.71, 34.4], [-0.91, 5.02, 34.4], [-1.7, 6.15, 32.4], [-4.09, 6.26, 32.37], [-1.85, 2.55, 30.34], [-0.92, 4.87, 30.42], [4.37, 4.23, 48.12], [5.23, 6.31, 48.79], [-4.73, 7.3, 46.67], [-4.02, 9.64, 46.54], [4.58, 3.88, 44.52], [2.18, 3.9, 44.57], [-4.74, 7.33, 42.52], [-4.02, 9.64, 42.52], [4.58, 3.87, 40.49], [2.19, 3.88, 40.49], [-4.74, 7.33, 38.46], [-4.02, 9.64, 38.46], [4.58, 3.87, 36.43], [2.19, 3.88, 36.43], [-4.75, 7.35, 34.43], [-4.02, 9.66, 34.41], [4.66, 3.85, 32.34], [2.25, 3.84, 32.37], [-4.84, 7.61, 30.46], [-3.96, 9.85, 30.25], [1.26, 8.84, 48.12], [2.12, 10.92, 48.79], [1.48, 5.0, 46.67], [2.19, 7.33, 46.54], [1.47, 8.49, 44.52], [-0.93, 8.51, 44.57], [1.48, 5.02, 42.52], [2.19, 7.34, 42.52], [1.48, 8.48, 40.49], [-0.92, 8.49, 40.49], [1.48, 5.02, 38.46], [2.19, 7.34, 38.46], [1.48, 8.48, 36.43], [-0.92, 8.49, 36.43], [1.51, 5.02, 34.38], [2.2, 7.35, 34.38], [1.52, 8.37, 32.26], [-0.88, 8.42, 32.44], [1.53, 4.88, 30.31], [2.14, 7.23, 30.16]], "largest_force_eV_per_A": 0.056}, "notes_on_the_results": {"warnings": ["The joined cell has next to no gap in r²SCAN, so the offsets depend on how the states there are filled.", "The joined cell has rearranged, moving an atom of Te in Cu₂CdSnTe₄ by 1.9 Å, and another search could end elsewhere.", "The crystals have begun to react or mix, and the values include that. These atoms have lost at least half of their shortest bonds to their own crystal, and are bonded to the other: 1 Te of Cu₂CdSnTe₄ (from Cu to Zn)."]}, "run_times": ["structure search with the learned potential PET-MAD and D3 (216 atoms): 521 s on 16 vCPUs (AMD EPYC).", "r²SCAN+rVV10 potentials and edges of a bulk crystal in our DFT code, 2 runs (2 to 8 atoms): 5 to 8 s each on 16 vCPUs (AMD EPYC, Intel Xeon).", "HSE06 band edges of a bulk crystal in our DFT code, 2 runs (2 to 8 atoms): 6 to 22 s each on 16 vCPUs (AMD EPYC, Intel Xeon).", "r²SCAN+rVV10 relaxation of a slab in our DFT code, 5 runs (96 to 216 atoms): 94 to 903 s each on 16 vCPUs (AMD EPYC).", "r²SCAN+rVV10 single point of a slab in our DFT code, 5 runs (96 to 216 atoms): 84 to 554 s each on 16 vCPUs (AMD EPYC, Intel Xeon)."]}